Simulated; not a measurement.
{"material": "P6₃/mmc MoSe₂(0001) on Cmcm BaPdS₂(010)", "family": "junctions of semiconductors and insulators", "design": {"substrate": "BaPdS2", "film": "MoSe2", "fit": 1}, "method": "One abrupt interface between two stoichiometric slabs in vacuum, at 0 K, with the film strained to the substrate. Indices are on the axes of each space group's standard setting. Each crystal was relaxed beforehand in r²SCAN+rVV10 in VASP. The learned potential PET-MAD ranked its faces and endings, and with D3 chose the arrangement, and but for magnetic metals and some other magnets set the film's thinning and inner displacements and each slab's far face, which DFT holds as they are. r²SCAN+rVV10 in our DFT code (PAW, 480 eV, dipole correction) relaxed up to 6 Å on each side of the interface, and the same atoms of each slab alone, for up to three pairs of endings. The values are those of the pair with the highest work of separation less the cost of its two cuts, which is the potential's less what the bare slabs gain in DFT. Band edges are those of the unstrained bulk crystals in HSE06, plus any spin–orbit shift from r²SCAN in VASP, lined up by the atoms' potentials in each slab's middle, and followed to the interface along any field there.", "check_against_measurements": {"summary": "The valence offsets were compared with published measurements on 103 pairs, whatever face was measured, and the conduction offsets on 40, many of them derived from measured gaps. They were 0.91 and 0.93 eV off (root mean square). Half of the valence offsets were within 0.38 eV, but 19 missed by over 1 eV, and the worst by 3.9 eV. Sorted afterwards, those with a face that is said to be made neutral by a partly filled plane, or with a warning of a field, did no better than predicting no change, and those with a gap of over 6 eV were about 1.2 eV off. The work and the dipole are unchecked. About a fifth of the library was added after this comparison: most of its magnets, ordered alloys and semimetals, every crystal of over 24 atoms, and those with Pr, Nd or a noble gas.", "properties": {"valence offset": {"bar": "missed, with a mean error in a change of 0.92 eV, against a bar of 0.35 and 1.76 for predicting no change", "least_change_taken_as_resolved": "0.95 eV"}, "conduction offset": {"bar": "missed, with a mean error in a change of 0.70 eV, against a bar of 0.35 and 1.42 for predicting no change", "least_change_taken_as_resolved": "0.95 eV"}}}, "warnings": ["Nothing tests how far the two crystals would react in time, or whether this interface could be grown. Other faces, endings or oxygen contents can give very different values."], "substrate": {"formula": "BaPdS2", "space_group": "Cmcm", "lattice_lengths_A": [6.777, 10.667, 5.605], "face": "(010)", "cells_in_the_ending": 1, "outer_planes_before_relaxing": "Ba, S₂ at 0.6 Å, Pd₂ at 1.6 Å, S₂ at 2.6 Å", "on_the_relaxed_bare_face": "each element's outermost atom lies at a depth of 0.0 Å for Ba, 0.4 Å for S and 1.4 Å for Pd", "hse06_gap_eV": 1.2, "r2scan_rvv10_gap_without_spin_orbit_coupling_eV": 0.33, "spin_orbit_coupling_included": true, "bare_ionisation_energy_eV": 4.15, "bare_electron_affinity_eV": 2.95}, "film": {"formula": "MoSe2", "space_group": "P6_3/mmc", "lattice_lengths_A": [3.31, 3.31, 13.126], "face": "(0001)", "cells_in_the_ending": 1, "outer_planes_before_relaxing": "Se, Mo at 1.7 Å", "on_the_relaxed_bare_face": "each element's outermost atom lies at a depth of 0.0 Å for Se and 1.7 Å for Mo", "note": "The lattice lengths are the unstrained crystal's, and the bare levels the strained film's.", "hse06_gap_eV": 1.4, "r2scan_rvv10_gap_without_spin_orbit_coupling_eV": 1.0, "spin_orbit_coupling_included": true, "bare_ionisation_energy_eV": 5.39, "bare_electron_affinity_eV": 3.99}, "fit": "4 cells of MoSe₂(0001) on 1 of BaPdS₂(010), with [1-100] along [001], in 38.0 Å² and 88 atoms; the film is strained by +2.4% and −2.2% in the plane and +0.2% along its normal", "values": {"valence_offset_eV": -0.38, "conduction_offset_eV": -0.19, "work_of_separation_J_per_m2": 0.44, "shortest_distance_across_A": 3.51, "interface_dipole_eV": 0.86, "alignment": "staggered (type II), with the lower conduction edge in MoSe₂ and the higher valence edge in BaPdS₂"}, "standard_errors": {}, "definitions": {"valence_offset_eV": "The film's valence edge less the substrate's.", "conduction_offset_eV": "The film's conduction edge less the substrate's.", "work_of_separation_J_per_m2": "The energy to part the interface into two relaxed slabs, with the film still strained.", "shortest_distance_across_A": "The shortest distance between an atom of the substrate and one of the film.", "interface_dipole_eV": "How far joining raises the film's levels against the substrate's, from where a common vacuum level puts them."}, "search": ["the learned potential PET-MAD, with D3's dispersion, relaxed 32 placings, and has a work of separation of 0.50 J/m² for this one", "BaPdS₂ ends, before relaxing and in one cell of its face, in Ba, S₂ at 0.6 Å, Pd₂ at 1.6 Å, S₂ at 2.6 Å", "MoSe₂ ends, before relaxing and in one cell of its face, in Se, Mo at 1.7 Å"], "other_endings": [], "bonding": "shortest distance across 3.51 Å (Se–Ba, the film's atom first); contacts within 1.17 times their covalent radii and 0.7 Å of both atoms' shortest: Se–Ba 7.9 per nm² at 3.51–3.52 Å", "structure": {"cell_A": [[5.605, 0.0, 0.0], [0.0, 6.777, 0.0], [0.0, 0.0, 64.0]], "symbols": "Ba S S Pd Pd S S Ba Ba S S Pd Pd S S Ba Ba S S Pd Pd S S Ba Ba S S Pd Pd S S Ba Ba S S Pd Pd S S Ba Se Mo Se Se Mo Se Se Mo Se Se Mo Se Se Mo Se Se Mo Se Se Mo Se Se Mo Se Se Mo Se Se Mo Se Se Mo Se Se Mo Se Se Mo Se Se Mo Se Se Mo Se Se Mo Se", "substrate_atoms": 40, "positions_from_the_learned_potential_A": [[1.4, 3.39, 6.87], [4.2, 1.62, 7.2], [4.2, 5.17, 7.21], [2.81, 0.01, 8.26], [5.6, 0.01, 8.25], [1.4, 5.17, 9.32], [1.4, 1.62, 9.32], [4.21, 3.39, 9.9], [1.4, 0.0, 12.03], [4.2, 5.0, 12.6], [4.2, 1.78, 12.6], [2.8, 3.39, 13.63], [0.0, 3.39, 13.63], [1.4, 1.78, 14.66], [1.4, 5.0, 14.66], [4.2, 0.0, 15.24], [1.4, 3.39, 17.36], [4.2, 1.61, 17.94], [4.2, 5.17, 17.94], [2.8, 0.0, 18.97], [0.0, 0.0, 18.97], [1.4, 5.17, 19.99], [1.4, 1.61, 19.99], [4.2, 3.39, 20.57], [1.4, 0.0, 22.69], [4.2, 5.0, 23.27], [4.2, 1.78, 23.27], [2.8, 3.39, 24.3], [0.0, 3.39, 24.3], [1.4, 1.78, 25.33], [1.4, 5.0, 25.33], [4.2, 0.0, 25.9], [1.4, 3.38, 28.04], [4.19, 1.62, 28.59], [4.19, 5.15, 28.58], [2.79, 6.77, 29.65], [5.6, 6.77, 29.63], [1.39, 5.18, 30.69], [1.39, 1.58, 30.69], [4.22, 3.38, 31.11], [2.4, 6.75, 57.13], [3.32, 5.05, 55.48], [2.4, 6.75, 53.83], [3.32, 5.05, 50.52], [2.4, 6.74, 48.86], [3.32, 5.05, 47.21], [2.39, 6.74, 43.95], [3.31, 5.05, 42.29], [2.39, 6.74, 40.64], [3.32, 5.07, 37.33], [2.39, 6.76, 35.68], [3.32, 5.08, 34.05], [2.4, 3.36, 57.13], [3.32, 1.66, 55.48], [2.4, 3.36, 53.83], [3.32, 1.66, 50.52], [2.4, 3.35, 48.86], [3.32, 1.66, 47.21], [2.39, 3.35, 43.95], [3.31, 1.66, 42.29], [2.39, 3.35, 40.64], [3.32, 1.68, 37.33], [2.41, 3.37, 35.69], [3.32, 1.67, 34.04], [5.2, 1.66, 57.13], [0.51, 6.75, 55.48], [5.2, 1.66, 53.83], [0.52, 6.74, 50.52], [5.21, 1.66, 48.86], [0.52, 6.74, 47.21], [5.19, 1.66, 43.95], [0.5, 6.74, 42.29], [5.19, 1.66, 40.64], [0.52, 6.76, 37.35], [5.21, 1.67, 35.69], [0.51, 6.76, 34.03], [5.2, 5.05, 57.13], [0.51, 3.36, 55.48], [5.2, 5.05, 53.83], [0.52, 3.35, 50.52], [5.21, 5.05, 48.86], [0.52, 3.35, 47.21], [5.19, 5.05, 43.95], [0.5, 3.35, 42.29], [5.19, 5.05, 40.64], [0.52, 3.37, 37.34], [5.21, 5.08, 35.7], [0.52, 3.37, 34.05]], "relaxed_positions_A": [[1.4, 3.39, 6.87], [4.2, 1.62, 7.2], [4.2, 5.17, 7.21], [2.81, 0.01, 8.26], [5.6, 0.01, 8.25], [1.4, 5.17, 9.32], [1.4, 1.62, 9.32], [4.21, 3.39, 9.9], [1.4, 0.0, 12.03], [4.2, 5.0, 12.6], [4.2, 1.78, 12.6], [2.8, 3.39, 13.63], [0.0, 3.39, 13.63], [1.4, 1.78, 14.66], [1.4, 5.0, 14.66], [4.2, 0.0, 15.24], [1.4, 3.39, 17.36], [4.2, 1.61, 17.94], [4.2, 5.17, 17.94], [2.8, 0.0, 18.97], [0.0, 0.0, 18.97], [1.4, 5.17, 19.99], [1.4, 1.61, 19.99], [4.2, 3.39, 20.57], [1.4, 0.0, 22.69], [4.2, 5.0, 23.27], [4.2, 1.78, 23.27], [2.8, 3.39, 24.3], [0.0, 3.39, 24.3], [1.4, 1.78, 25.33], [1.4, 5.0, 25.33], [4.2, 0.0, 25.9], [1.4, 3.39, 28.04], [4.18, 1.6, 28.61], [4.18, 5.16, 28.6], [2.78, 6.77, 29.67], [5.59, 6.77, 29.66], [1.38, 5.18, 30.71], [1.38, 1.58, 30.7], [4.21, 3.38, 31.08], [2.41, 6.76, 57.03], [3.32, 5.07, 55.38], [2.41, 6.76, 53.73], [3.33, 5.06, 50.42], [2.41, 6.76, 48.76], [3.33, 5.06, 47.11], [2.4, 6.76, 43.85], [3.31, 5.06, 42.19], [2.4, 6.76, 40.54], [3.33, 5.07, 37.33], [2.4, 6.76, 35.67], [3.33, 5.08, 34.03], [2.41, 3.37, 57.03], [3.32, 1.68, 55.38], [2.41, 3.37, 53.73], [3.33, 1.67, 50.42], [2.41, 3.37, 48.76], [3.33, 1.68, 47.11], [2.4, 3.37, 43.85], [3.31, 1.67, 42.19], [2.4, 3.37, 40.54], [3.33, 1.68, 37.33], [2.42, 3.37, 35.68], [3.33, 1.67, 34.03], [5.21, 1.68, 57.03], [0.52, 6.76, 55.38], [5.21, 1.68, 53.73], [0.53, 6.76, 50.42], [5.21, 1.68, 48.76], [0.53, 6.76, 47.11], [5.2, 1.67, 43.85], [0.51, 6.76, 42.19], [5.2, 1.67, 40.54], [0.53, 6.76, 37.35], [5.22, 1.67, 35.69], [0.52, 6.76, 34.01], [5.21, 5.07, 57.03], [0.52, 3.37, 55.38], [5.21, 5.07, 53.73], [0.53, 3.37, 50.42], [5.21, 5.06, 48.76], [0.53, 3.37, 47.11], [5.2, 5.06, 43.85], [0.51, 3.37, 42.19], [5.2, 5.06, 40.54], [0.53, 3.37, 37.34], [5.22, 5.08, 35.69], [0.53, 3.37, 34.03]], "largest_force_eV_per_A": 0.043}, "run_times": ["structure search with the learned potential PET-MAD and D3 (88 atoms): 126 s on 16 vCPUs (AMD EPYC).", "r²SCAN+rVV10 potentials and edges of a bulk crystal in our DFT code, 2 runs (6 to 8 atoms): 5 to 9 s each on 16 vCPUs (AMD EPYC, Intel Xeon).", "HSE06 band edges of a bulk crystal in our DFT code, 2 runs (6 to 8 atoms): 9 to 12 s each on 16 vCPUs (AMD EPYC).", "r²SCAN+rVV10 relaxation of a slab in our DFT code, 3 runs (40 to 88 atoms): 69 to 374 s each on 16 vCPUs (Intel Xeon).", "r²SCAN+rVV10 single point of a slab in our DFT code, 3 runs (40 to 88 atoms): 23 to 109 s each on 16 vCPUs (AMD EPYC)."]}